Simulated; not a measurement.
{"title": "I dissolved in CoSi, between its sites and at its vacancies", "series": ["I in silicides, at vacancies", "I in silicides, between the sites", "Light impurities in CoSi, at Co vacancies", "Light impurities in CoSi, at Si vacancies", "Light impurities in CoSi, between the sites"], "method": "Plane-wave PAW DFT in VASP 6.6.1, in a neutral periodic cell of the ideal crystal, of fixed size, with no spin–orbit coupling. The supercells have no spin, though PBEsol tested the guest's main structures for a moment. The learned potentials PET-OMat-S 1.0 and PET-MAD-S 1.6 proposed structures and shaped the optimiser's steps, and give none of the values. r²SCAN relaxed them with quicker settings: a coarse 2×2×2 k-mesh, a smearing of 0.2 eV, a cutoff of 400 eV, and softer PAW datasets, some with fewer semicore shells. Those also gave the guest's force constants, by central differences with the host held still. Its final energies are single points at 500 eV, with the recommended or harder datasets, on a 5×5×5 mesh in the coarse mesh's density (Harris's energy), extrapolated from a smearing of 0.1 eV to none. For those each structure was given any symmetry that it had within 0.1 Å, and stretched to those datasets' lattice, which was relaxed at 800 eV. r²SCAN+rVV10, PBEsol and RPBE gave single points at those structures on the coarse mesh, stretched to each one's own lattice (for r²SCAN+rVV10 only to first order, by the pressure), and take r²SCAN's correction for the mesh and its force constants. Each relaxed its own gases and elements.", "search": "Each potential relaxed the guest from starts all over the crystal and within 2.8 Å of each vacancy, and shook the lowest forms. Forms with a neighbour of another element in the vacancy, and the guest at that neighbour's site, were also sought. r²SCAN screened the unlike low ones by single points, and relaxed the likeliest. A lower form can be missed, and the guest meets no other defect or guest. Twenty random cases were searched again, harder and from another seed but with the same potentials. They gave no lower interstitial, and one trap that was 0.04 eV lower. ", "definitions": "A solution energy is that of putting one guest atom in the crystal, in the lowest form found, and is positive where that costs energy. It's static unless it has the zero-point energies, of the guest and the gas alone. At a vacancy the guest may take the empty site or lie beside it, and the removed atom joins its own pure element (hexagonal close-packed Co; diamond-cubic Si), so those energies are lower in a crystal that is poor in that element, and the sites are not for one equilibrium. A binding energy is that gained when an interstitial guest meets a vacancy that is already there. A solubility is the guests per host atom in equilibrium with 1 bar of each named gas, for an ideal gas and guests that don't meet. Above about −2 it only says how far the guest's activity must fall for the solution to be dilute, and any compound that the guest forms with the host would cap it. Values at a temperature count the guest's own harmonic vibrations and its equivalent places, but not the host's vibrations, expansion, melting or changes of phase, which can be worth a decade or two. A relaxation volume is the defect's swelling of the crystal at a fixed shape: the rise in the cell's pressure times its volume, over the bulk modulus for an even scaling of the perfect crystal. A free crystal's can differ much where the crystal is anisotropic or its atoms shift under pressure, and a small one even in sign. The strain energy is roughly what the even swelling would release, and hasn't been taken off.", "known_errors": "We found no sound measurement for this sort of guest and host, so these values are unchecked. In tests, a still finer mesh moved solution and binding energies by up to 0.07 eV (6%) in eight cases, harder datasets at 600 eV by up to 0.04 eV (1%) in six, and a self-consistent density moved five solution energies by up to 0.03 eV (1%). Seventeen metals' vacancies were within 3% of a second program's. The fine mesh's own correction can be 0.6 eV (20 to 60%), so the other methods, which borrow it, aren't wholly independent. The cell's size wasn't tested. Relaxation volumes come from the coarse mesh, and were up to 12% off for five interstitials, and probably about 20% for copper's vacancy, though one doubtful test gave 50%.", "doubts": ["Some of these results are doubtful; see the notes after them."], "host": {"name": "CoSi", "structure": "FeSi type", "space_group": "P2_13 (198)", "r²SCAN lattice constants, Å": [4.384, 4.384, 4.384], "r²SCAN bulk modulus, under a uniform stretch with no relaxation, GPa": 252, "supercell": "128 sites, about 12 Å or more from their images", "formation energy, eV per atom": {"r²SCAN": -0.51, "r²SCAN+rVV10": -0.53, "PBEsol": -0.74, "RPBE": -0.56}, "r²SCAN mean Bader charges, e": {"Co": -0.54, "Si": 0.54}}, "forms": {"as an interstitial": {"solution energy, eV": {"from I₂ gas": {"static": {"r²SCAN": 12.28, "r²SCAN+rVV10": 12.14, "PBEsol": 11.12, "RPBE": 11.13}, "with zero-point energies": {"r²SCAN": 12.31, "r²SCAN+rVV10": 12.17, "PBEsol": 11.14, "RPBE": 11.15}}, "from HI, leaving H₂": {"static": {"r²SCAN": 12.36, "r²SCAN+rVV10": 12.21, "PBEsol": 11.2, "RPBE": 11.17}, "with zero-point energies": {"r²SCAN": 12.39, "r²SCAN+rVV10": 12.23, "PBEsol": 11.23, "RPBE": 11.19}}}, "agreement": "r²SCAN, r²SCAN+rVV10, PBEsol and RPBE put the static solution energy from I₂ gas from 11.12 to 12.28 eV, a spread of 9% of r²SCAN's value.", "log₁₀ of the solubility in this form": {"under I₂": {"100 °C": {"r²SCAN": -171.3, "r²SCAN+rVV10": -169.4, "PBEsol": -155.5, "RPBE": -155.7}, "400 °C": {"r²SCAN": -97.2, "r²SCAN+rVV10": -96.1, "PBEsol": -88.4, "RPBE": -88.5}, "800 °C": {"r²SCAN": -62.7, "r²SCAN+rVV10": -62.1, "PBEsol": -57.3, "RPBE": -57.3}}, "under HI and H₂": {"100 °C": {"r²SCAN": -173.0, "r²SCAN+rVV10": -170.9, "PBEsol": -157.3, "RPBE": -156.9}, "400 °C": {"r²SCAN": -98.3, "r²SCAN+rVV10": -97.2, "PBEsol": -89.6, "RPBE": -89.4}, "800 °C": {"r²SCAN": -63.6, "r²SCAN+rVV10": -62.9, "PBEsol": -58.2, "RPBE": -58.0}}}, "r²SCAN's lowest form": {"form": "The guest is on a site of Si, 0.08 Å from its centre. An atom of Si (2.8 Å from the guest) stands on a site of Co. An atom of Co (3.2 Å from the guest) lies off the sites, or shares one.", "guest's nearest atoms' distances, Å": {"Co": [2.41, 2.44, 2.44, 2.45, 2.47, 2.51], "Si": [2.77, 2.79, 2.83, 2.85, 2.89, 2.91, 2.91]}, "guest's Bader charge, e": -0.02, "guest's Bader volume, Å³": 17.0, "quanta of the guest's vibrations, meV": [22, 23, 24], "relaxation volume, Å³": 34.1, "strain energy of the fixed cell, eV": 0.68, "atoms around the guest (x y z from it, Å)": "Co 2.26 0.00 0.83; Co -1.44 1.37 -1.41; Co -0.09 -0.88 -2.27; Co 0.82 -2.31 0.01; Co 0.81 2.33 -0.15; Co -2.36 0.00 0.85; Si -0.37 -1.27 2.44; Si 2.23 -0.90 -1.41; Si 0.77 1.43 -2.32; Si -1.53 2.26 0.83; Si -2.34 -0.86 -1.47; Si -1.54 -2.35 0.74; Si 0.96 1.88 2.01; Co 0.92 0.17 3.07"}}, "at the Co vacancy": {"lone vacancy's formation energy, eV": {"r²SCAN": 1.25, "r²SCAN+rVV10": 1.32, "PBEsol": 1.63, "RPBE": 1.38}, "solution energy, with the making of the vacancy, eV": {"from I₂ gas": {"static": {"r²SCAN": 9.98, "r²SCAN+rVV10": 9.78, "PBEsol": 9.02, "RPBE": 9.24}, "with zero-point energies": {"r²SCAN": 10.01, "r²SCAN+rVV10": 9.81, "PBEsol": 9.06, "RPBE": 9.27}}, "from HI, leaving H₂": {"static": {"r²SCAN": 10.05, "r²SCAN+rVV10": 9.84, "PBEsol": 9.11, "RPBE": 9.28}, "with zero-point energies": {"r²SCAN": 10.08, "r²SCAN+rVV10": 9.87, "PBEsol": 9.14, "RPBE": 9.31}}}, "binding energy, eV": {"static": {"r²SCAN": 3.56, "r²SCAN+rVV10": 3.68, "PBEsol": 3.72, "RPBE": 3.27}, "with zero-point energies": {"r²SCAN": 3.56, "r²SCAN+rVV10": 3.68, "PBEsol": 3.71, "RPBE": 3.26}}, "agreement": "r²SCAN, r²SCAN+rVV10, PBEsol and RPBE put the static binding energy from 3.27 to 3.72 eV, a spread of 13% of r²SCAN's value.", "log₁₀ of the vacancies per host atom that would trap half of the guests": {"100 °C": {"r²SCAN": -47.8, "r²SCAN+rVV10": -49.4, "PBEsol": -49.9, "RPBE": -43.8}, "400 °C": {"r²SCAN": -26.4, "r²SCAN+rVV10": -27.3, "PBEsol": -27.5, "RPBE": -24.1}, "800 °C": {"r²SCAN": -16.4, "r²SCAN+rVV10": -17.0, "PBEsol": -17.2, "RPBE": -15.0}}, "in r²SCAN": {"form": "The guest is on a site of Si, 0.14 Å from its centre. An atom of Si (2.7 Å from the guest) stands on a site of Co.", "guest's nearest atoms' distances, Å": {"Co": [2.36, 2.36, 2.36, 2.48, 2.48, 2.48], "Si": [2.73, 2.81, 2.81, 2.81, 2.92, 2.92, 2.92]}, "guest's Bader charge, e": -0.03, "guest's Bader volume, Å³": 16.5, "quanta of the guest's vibrations, meV": [24, 24, 27], "relaxation volume, Å³": 19.7, "strain energy of the fixed cell, eV": 0.23, "atoms around the guest (x y z from it, Å)": "Co 0.87 2.20 0.10; Co 2.20 -0.10 -0.87; Co -0.10 0.87 -2.20; Co -2.37 -0.14 -0.73; Co -0.14 0.73 2.37; Co 0.73 -2.37 0.14; Si -1.58 -1.58 1.58; Si -1.49 2.24 -0.81; Si 0.81 -1.49 -2.24; Si 2.24 0.81 1.49; Si -2.36 0.86 1.50; Si -1.50 -2.36 -0.86; Si 0.86 -1.50 2.36"}}, "at the Si vacancy": {"lone vacancy's formation energy, eV": {"r²SCAN+rVV10": 2.9, "PBEsol": 3.14, "RPBE": 2.51}, "solution energy, with the making of the vacancy, eV": {"from I₂ gas": {"static": {"r²SCAN": 6.4, "r²SCAN+rVV10": 6.19, "PBEsol": 5.63, "RPBE": 6.11}, "with zero-point energies": {"r²SCAN": 6.44, "r²SCAN+rVV10": 6.22, "PBEsol": 5.66, "RPBE": 6.15}}, "from HI, leaving H₂": {"static": {"r²SCAN": 6.48, "r²SCAN+rVV10": 6.26, "PBEsol": 5.72, "RPBE": 6.15}, "with zero-point energies": {"r²SCAN": 6.51, "r²SCAN+rVV10": 6.29, "PBEsol": 5.74, "RPBE": 6.19}}}, "binding energy, eV": {"static": {"r²SCAN": 8.62, "r²SCAN+rVV10": 8.84, "PBEsol": 8.63, "RPBE": 7.52}, "with zero-point energies": {"r²SCAN": 8.62, "r²SCAN+rVV10": 8.84, "PBEsol": 8.62, "RPBE": 7.52}}, "log₁₀ of the vacancies per host atom that would trap half of the guests": {"100 °C": {"r²SCAN": -116.1, "r²SCAN+rVV10": -119.1, "PBEsol": -116.2, "RPBE": -101.2}, "400 °C": {"r²SCAN": -64.2, "r²SCAN+rVV10": -65.9, "PBEsol": -64.2, "RPBE": -56.0}, "800 °C": {"r²SCAN": -40.1, "r²SCAN+rVV10": -41.2, "PBEsol": -40.2, "RPBE": -35.0}}, "in r²SCAN": {"form": "The guest is on a site of Si, 0.01 Å from its centre.", "guest's nearest atoms' distances, Å": {"Co": [2.39, 2.39, 2.39, 2.4, 2.44, 2.44, 2.44], "Si": [2.84, 2.84, 2.84, 2.85, 2.85, 2.85]}, "guest's Bader charge, e": -0.03, "guest's Bader volume, Å³": 16.2, "quanta of the guest's vibrations, meV": [25, 25, 28], "relaxation volume, Å³": 11.4, "strain energy of the fixed cell, eV": 0.08, "atoms around the guest (x y z from it, Å)": "Co 0.90 -2.21 -0.04; Co -0.04 -0.90 2.21; Co 2.21 0.04 0.90; Co -1.39 1.39 -1.39; Co -2.28 0.04 0.87; Co 0.87 2.28 -0.04; Co -0.04 -0.87 -2.28; Si 0.88 1.43 2.30; Si -1.43 -2.30 0.88; Si 2.30 -0.88 -1.43; Si -1.46 2.30 0.85; Si -2.30 -0.85 -1.46; Si 0.85 1.46 -2.30"}}}, "notes_on_the_results": {"doubts": ["The fixed cell holds 0.68 eV of strain with the lowest interstitial, and in a larger one its energy would probably be lower by half of that or more."]}, "run_times": ["a perfect crystal, relaxed in r²SCAN in VASP, 4 runs (2 to 8 atoms): 74 to 259 s each on 32 vCPUs (AMD EPYC, Intel Xeon).", "a perfect crystal, relaxed in PBEsol in VASP, 3 runs (2 to 8 atoms): 35 to 140 s each on 32 vCPUs (AMD EPYC, Intel Xeon).", "a perfect crystal, relaxed in RPBE in VASP, 3 runs (2 to 8 atoms): 33 to 172 s each on 32 vCPUs (AMD EPYC, Intel Xeon).", "a perfect crystal, relaxed in r²SCAN+rVV10 in VASP, 3 runs (2 to 8 atoms): 77 to 322 s each on 32 vCPUs (AMD EPYC, Intel Xeon).", "a reference gas, relaxed in r²SCAN in VASP, with its vibrations, 3 runs (2 atoms): 191 to 381 s each on 16 vCPUs (AMD EPYC, Intel Xeon).", "a reference gas, relaxed in PBEsol in VASP, with its vibrations, 3 runs (2 atoms): 65 to 195 s each on 16 vCPUs (AMD EPYC).", "a reference gas, relaxed in RPBE in VASP, with its vibrations, 3 runs (2 atoms): 65 to 102 s each on 16 vCPUs (AMD EPYC).", "a reference gas, relaxed in r²SCAN+rVV10 in VASP, with its vibrations, 3 runs (2 atoms): 435 to 550 s each on 16 vCPUs (AMD EPYC, Intel Xeon).", "single points in r²SCAN and r²SCAN+rVV10 in VASP, with Bader charges by critic2, and r²SCAN's levels on the fine mesh, 8 runs (127 to 129 atoms): 2,757 to 11,124 s each on 32 vCPUs (AMD EPYC, Intel Xeon).", "a PBEsol single point in VASP, on the coarse mesh, 8 runs (127 to 129 atoms): 558 to 1,266 s each on 16 vCPUs (AMD EPYC, Intel Xeon).", "a RPBE single point in VASP, on the coarse mesh, 8 runs (127 to 129 atoms): 884 to 1,811 s each on 16 vCPUs (AMD EPYC, Intel Xeon).", "a search for forms and paths with the learned potential PET-OMat-S 1.0, which only proposes structures (129 atoms): 4,436 s on 8 vCPUs (AMD EPYC).", "a search for forms and paths with the learned potential PET-MAD-S 1.6, which only proposes structures (129 atoms): 4,617 s on 8 vCPUs (AMD EPYC).", "the choice of the next runs, with any further paths from the learned potential PET-OMat-S 1.0, 8 runs: 3 to 29 s each on 4 vCPUs (AMD EPYC, Intel Xeon).", "a r²SCAN single point in VASP, to screen a proposed structure, 93 runs (127 to 129 atoms): 832 to 2,614 s each on 16 vCPUs (AMD EPYC, Intel Xeon).", "a r²SCAN relaxation in VASP, with the guest's force constants, 4 runs (128 to 129 atoms): 2,206 to 6,125 s each on 32 vCPUs (AMD EPYC, Intel Xeon).", "a r²SCAN search for a saddle in VASP, with the guest's force constants and a descent to its ends, 2 runs (129 atoms): 6,608 to 16,019 s each on 32 vCPUs (AMD EPYC, Intel Xeon).", "PBEsol single points in VASP, with and without spin, 4 runs (128 to 129 atoms): 2,233 to 3,711 s each on 16 vCPUs (AMD EPYC, Intel Xeon).", "a search for single sites' forms with the learned potential PET-MAD-S 1.6, which only proposes structures, 2 runs (127 atoms): 418 to 723 s each on 4 vCPUs (AMD EPYC).", "a search for single sites' forms with the learned potential PET-OMat-S 1.0, which only proposes structures, 2 runs (127 atoms): 180 to 318 s each on 4 vCPUs (AMD EPYC).", "a r²SCAN relaxation in VASP, 2 runs (127 atoms): 1,200 to 1,360 s each on 32 vCPUs (AMD EPYC).", "a search for the guest's forms at a vacancy with the learned potential PET-OMat-S 1.0, which only proposes structures, 4 runs (128 atoms): 162 to 254 s each on 8 vCPUs (AMD EPYC, Intel Xeon).", "a search for the guest's forms at a vacancy with the learned potential PET-MAD-S 1.6, which only proposes structures, 2 runs (128 atoms): 332 to 338 s each on 8 vCPUs (AMD EPYC)."]}